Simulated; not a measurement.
{"formula": "LaNi3Al9", "space_group": "R32", "property": "Bader charges", "method": {"name": "r²SCAN, with Bader's analysis of the density", "program": "our DFT code", "known_error": "In our tests on over 100 crystals, our DFT code's and VASP's mean charges of an element differed by 0.01 e in the median, and by about 0.3 e at most, in perchlorates, where our DFT code's match a calculation with all the electrons."}, "notes": ["Sites are numbered by element in the order of the structure's list, and are given only where an element's atoms differ by 0.05 e or more.", "A Bader charge is not an oxidation state: in a salt it's usually smaller, and in an alloy it also counts how the atoms share the space.", "Our own script averages the atoms' charges, and gives any maximum of the density on a bond between two like atoms of a non-metal or metalloid to those atoms.", "Electrons between the atoms, as in an electride, count as an atom's unless the density has a maximum there."], "structure": {"cell": {"a": 7.328, "c": 27.677}, "sites": [["La", "6c", 0, 0, 0.1667], ["Ni", "18f", 0, 0.6613, 0.4169], ["Al", "6c", 0, 0, 0.0506], ["Al", "6c", 0, 0, 0.2828], ["Al", "6c", 0, 0, 0.3848], ["Al", "9d", 0.6658, 0, 0], ["Al", "9e", 0.797, 0, 0.5], ["Al", "18f", 0, 0.3257, 0.4287]], "relaxed_in": "r²SCAN", "starting_structure": "a guess, made by putting other elements into another crystal's structure, and relaxing or resizing it with learned potentials"}, "values": {"mean_charges_e": {"La": 1.19, "Ni": -3.39, "Al": 1.07}, "charges_of_unlike_sites_e": {"Al1": 0.98, "Al2": 0.91, "Al3": 0.87, "Al4": 1.34, "Al5": 0.95, "Al6": 1.14}, "mean_basin_volumes_Å3": {"La": 21.1, "Ni": 28.0, "Al": 11.8}, "electrons_outside_the_atoms_per_formula_unit": 0.63}, "ground_state": {"method": "r²SCAN", "program": "our DFT code", "energy_above_hull_meV_per_atom": 14, "magnetic_order": "none"}, "notes_on_the_results": {"notes": ["The density has maxima away from the nuclei, whose 0.63 electrons per formula unit belong to no atom."]}, "run_times": {"this_property": ["Our DFT code, r²SCAN single point with Bader charges (26 atoms, 245 k-points): 47 s on 16 vCPUs (AMD EPYC)."]}}